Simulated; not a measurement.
{"formula": "AuTa2F12", "space_group": "P-1", "property": "effective masses", "method": {"name": "r²SCAN+rVV10 without spin–orbit coupling or phonons, as the bare bands' conductivity masses, averaged over each edge's carriers at 300 K", "program": "The DFT code and BoltzTraP2 26.3.1", "known_error": "We have no test on magnets or on bands as narrow as its electrons' and holes', whose masses depend strongly on the functional, and whose real carriers often hop as small polarons."}, "notes": ["A carrier's mass is the harmonic mean over directions.", "The distance to the next band is the least at one k-point, among the states within 0.1 eV of the edge.", "A density-of-states mass is that of one band with both spins which would hold as many carriers.", "Spin–orbit coupling on its heavy atoms can change the masses markedly.", "The moments are held in their order, which a real crystal may have lost at 300 K. Another order, even of nearly the same energy, can halve or double a heavy mass.", "Values are capped at 50 mₑ. A heavier mass is only rough, and the interpolation's noise can make it far too light.", "Coordinates of k are in the reciprocal axes of the conventional cell.", "The remaining notes are on the crystal's structure and ground state.", "Without a U, the gap in r²SCAN+rVV10 of a compound with moments on an open d shell can be several times too narrow.", "With spin–orbit coupling a gap in r²SCAN+rVV10 is usually too narrow, so it needn't be nearer the real one than the gap without.", "r²SCAN+rVV10 can choose the wrong magnetic order, or give one to a crystal that really has none."], "caution": "Some of these results are doubtful; see the notes after them.", "structure": {"cell": {"a": 4.973, "b": 5.268, "c": 8.708, "alpha": 78.97, "beta": 89.99, "gamma": 72.15}, "sites": [["Au", "1a", 0, 0, 0], ["Ta", "2i", 0.2435, 0.5437, 0.7199], ["F", "2i", 0.1289, 0.2311, 0.2755], ["F", "2i", 0.1563, 0.2929, 0.6229], ["F", "2i", 0.179, 0.3136, 0.9226], ["F", "2i", 0.3284, 0.754, 0.5438], ["F", "2i", 0.3141, 0.7672, 0.8703], ["F", "2i", 0.372, 0.6558, 0.2253]], "relaxed_in": "r²SCAN+rVV10", "starting_structure": "a guess, made by putting other elements into another crystal's structure, and relaxing or resizing it with learned potentials"}, "values": {"electron_mass_mₑ": "over 50", "electron_masses_by_direction_mₑ": {"at 12° from b": "over 50", "at 16° from the normal to the bc plane": "over 50", "at 6° from the normal to the ab plane": "over 50"}, "electron_density_of_states_mass_mₑ": 19, "effective_density_of_conduction_states_at_300_K_per_cm3": 2.1e+21, "conduction_bottom_at": "zone-boundary point k = (0.5, 0, 0)", "distance_to_the_next_conduction_band_of_its_spin_eV": 2.87, "distance_to_the_conduction_bottom_of_the_other_spin_eV": 2.73, "hole_mass_mₑ": "over 50", "hole_masses_by_direction_mₑ": {"at 14° from [110]": "over 50", "at 20° from [1−10]": "over 50", "at 11° from the normal to the ab plane": "over 50"}, "hole_density_of_states_mass_mₑ": 15, "effective_density_of_valence_states_at_300_K_per_cm3": 1.5e+21, "valence_top_at": "zone-boundary point k = (0, 0.5, 0)", "distance_to_the_next_valence_band_of_its_spin_eV": 0.74, "distance_to_the_valence_top_of_the_other_spin_eV": 0.49}, "ground_state": {"method": "r²SCAN+rVV10", "program": "dft", "energy_above_hull_meV_per_atom": 19, "magnetic_order": "ferromagnetic", "kind_of_order_is_decided_in_this_method": false}, "notes_on_the_results": {"notes": ["Electrons, whose edge lies at the zone-boundary point k = (0.5, 0, 0): 52 mₑ at 12° from b, 130 at 16° from the normal to the bc plane and 870 at 6° from the normal to the ab plane, with a harmonic mean of 110. Their density-of-states mass, that of one band with both spins which would hold as many carriers as all their valleys do, is 19.0 mₑ. At the edge's own wavevector, the next band of its spin lies 3.10 eV higher. Among the states within 0.1 eV of the edge, that vertical distance falls to about 2.87 eV. The other spin's edge lies about 2.73 eV higher.", "Holes, whose edge lies at the zone-boundary point k = (0, 0.5, 0): 53 mₑ at 14° from [110], 99 at 20° from [1−10] and 460 at 11° from the normal to the ab plane, with a harmonic mean of 96. Their density-of-states mass, that of one band with both spins which would hold as many carriers as all their valleys do, is 15.0 mₑ. At the edge's own wavevector, the next band of its spin lies 0.81 eV lower. Among the states within 0.1 eV of the edge, that vertical distance falls to about 0.74 eV. The other spin's edge lies about 0.49 eV lower.", "The gap of these bands, 1.59 eV, is well under HSE06's, 3.19, so their edges may be other states than the real ones, or have other shapes.", "The remaining notes are on the crystal's structure and ground state.", "The magnetic order is undecided, since the lowest states are too close to rank with confidence."]}, "run_times": {"this_property": ["r²SCAN+rVV10 single point with band energies, 5 runs (15 atoms, 196 k-points, spin-polarised): from 19 s (bands at 1 k-point) to 49 s (bands at 320 k-points) on 16 vCPUs, summing to 2.8 min.", "BoltzTraP2, band interpolation and Boltzmann transport (15 atoms, 3 bands, 127 irreducible k-points): 3 s on 4 vCPUs (Intel Xeon).", "Together these used 45 vCPU-minutes."]}}